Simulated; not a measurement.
{"series": "Thermal ALD from TiCl4 and AlH3(N(CH3)3)", "what_changes": "the film or its face", "about": "These values are gathered from the members' own records, and the series may have further members that aren't given here. A pair of members is compared in the methods that have both. The methods disagree on it if two put it in opposite orders, each by more than any stated margin, and it's otherwise too close to tell if one is within that margin. Signs are counted likewise. A percentage is null where the mean size is within the margin. Agreement between methods doesn't show that they're right.", "quantities": [{"quantity": "the width of the film's window of self-limited growth up to 400 °C, in K (25 for each temperature in it)", "methods_and_checks": ["Our own mean-field simulations of thermal ALD on one face of the film, every 25 °C from 50 to 650 °C, with rate constants from plane-wave DFT: rev-vdW-DF2's structures and vibrations, and each functional's single points. Doses are 10 Pa of the precursor for 2 s and 100 Pa of each co-reactant for 10 s. optB88-vdW is close kin to rev-vdW-DF2, and RPBE has no dispersion, which can give a molecule a false barrier to landing. The model has only the film's own surface and buries free carbon only where a quantity says so, so it can miss the decomposition that ends a real window. It assumes that by-products never return, so that an uphill cycle can run, that a dose of Si or B limits itself, and that just one layer of a compound film can react in a cycle, and mixes freely. It also assumes that H and a co-reactant's own species don't crowd the precursor's, though in DFT's layers they do. Many windows rest on that, so a note gives rev-vdW-DF2's value with shared crowding where it differs. Each cycle has its own list of steps, whose choice can change a carbon-bearing precursor's growth hundreds of times, and decide whether there is any. A full layer can jam, since a step's products need their whole size in it, which can give a false lack of growth. Growth can be very sensitive to those sizes: making one residue 7% smaller cut one cycle's a hundredfold, and giving fragments that differ only in H their own sizes, in place of one, moved some onsets by over 200 K, in several functionals alike. Growth counts as the film's where it's near its composition, the precursor doesn't go on depositing with its residues, and no one foreign solid stays favoured, with over one atom a nm² of its foreign elements on the face, through all the doses (in unlimited growth, the precursor's) of the last cycle, or of most of the last ones where they swing. One usually is after some dose, so a real film may be impure. Growth doesn't count as self-limited where a longer dose of the precursor, or of a co-reactant with Al or Zn, was found to raise the deposit steeply, to several layers. All four functionals put every checked deposition from a halide, a carbonyl or RuO4 too far uphill, by about half of its enthalpy's mean size, so a lack of growth, or etching, may be false even where they agree. This model missed our pass mark against published processes (70% of each outcome right, and temperatures within 50 K, better than guessing their median and 75% in order). So did an earlier version, whose cases guided its changes. It ran at its own doses, on flat faces, and is fitted to no case, but wasn't built blind to any. Growth counted, self-limited or not, at any temperature that the paper tried, unless one foreign solid stayed favoured. The figures are rev-vdW-DF2's. Its new cases are too few for a pass. Of 6 processes that grew the metal, it grew it in 3, but all of those are just old cases with one more dose. In 6 that grew an oxide or a nitride, it grew no metal, but nothing else either. For 7 precursors, its temperatures of decomposition were a mean 219 K from the published ones (42% of the absolute temperature; +162 K with its sign), or 120 K (23%; +40 K) if their carbon can become graphite, against 85 K for guessing their median. Many of the published ones are only upper bounds, and one is disputed. On the old cases, which are no test of the changes, it grew the metal in 19 of the 24 that did (RPBE in 4, and rev-vdW-DF2 in 2 if every adsorbate crowds every other), and wrongly in 3 of the 11 that didn't. It was off by 78 K (16%; +58 K) in 18 lowest reported temperatures of growth, against 47 K for guessing, and by 267 K (50%; +255 K) in 8 of decomposition, or 126 K (24%; +37 K) with graphite, against 86 K. Temperatures outside 50 to 650 °C count as those ends, and without graphite 9 of the 15 precursors didn't decompose below 650 °C. Most of the processes that grew the metal burn the ligands of Ru, Rh or Ir, and none confirms the model's growth from a chloride, or of a silicide or an aluminide. The model also missed our pass mark on published processes for Co, Cu, Ni, Pt, W and four nitrides, with no silicide or aluminide among them. They were listed beforehand, but the model was then changed after runs on closely related cycles, and a few weren't calculated. In rev-vdW-DF2 it grew the metal in 13 of 15 that did (7 if every adsorbate crowds every other, and 4 in RPBE), though two of those were only a Cu precursor's own decomposition. The count stayed at 13 until more of nitrogen's steps were added, which made it 14, but that came after these results had been seen, so the gain is no test. It grew the metal in just 2 of 12 more that had been set aside as poorer tests. It grew a conducting nitride in 2 of 10 that did, and only from 450 °C. Of 28 that gave an oxide, another nitride or nothing, it wrongly grew the conductor in 11 (4 with that crowding), and nothing in 14. With O₂ or O₃ as the only co-reactant, all 12 processes of Co, Cu, Ni and W really gave oxides, but it gave the metal in 7. It was off by a mean 122 K (23% of the absolute temperature; +89 K with its sign) in 11 lowest reported temperatures of growth, most of all on the nitrides, against 79 K for guessing their median. In 11 temperatures of decomposition, many only bounds and none on Cu or Ni, it was off by 264 K (51%; +264 K), or 135 K (26%; +84 K) with graphite, against 66 K. Those figures count as 650 °C the 2 that didn't grow below that, and the 7 that didn't decompose (1 with graphite)."], "members": [{"member": "Al₃Ti(110)", "note": "No calculated solid limits how fast AlH2Cl, AlHCl2 and AlH3 can leave, so that volatility is assumed. TiCl3 leaves as fast as its vapour pressure in the model allows at 175 to 225 °C in rev-vdW-DF2; 200 to 275 °C in r²SCAN+rVV10; 225 to 300 °C in optB88-vdW. That rate is an upper bound, and the pressure can be several powers of ten off, so any etching, onset or end of growth there is unsure. In rev-vdW-DF2 at 225 to 375 °C a dose converts or removes nearly all of the main solid in the one layer within reach, so with a deeper reach it might go on. Near or below the simulated amounts of N*, DFT's layers rebuild the face or react, so their saturation is unsure, and a real face may go on reacting.", "rev-vdW-DF2": 0.0, "r²SCAN+rVV10": 0.0, "optB88-vdW": 0.0, "RPBE": 0.0}, {"member": "γ-TiAl(110)", "note": "No calculated solid limits how fast AlH3, AlHCl2 and AlH2Cl can leave, so that volatility is assumed. TiCl3 leaves as fast as its vapour pressure in the model allows at 175 to 225 °C in rev-vdW-DF2; 200 to 300 °C in r²SCAN+rVV10; 225 to 300 °C in optB88-vdW. That rate is an upper bound, and the pressure can be several powers of ten off, so any etching, onset or end of growth there is unsure. In rev-vdW-DF2 at 225 to 400 °C a dose converts or removes nearly all of the main solid in the one layer within reach, so with a deeper reach it might go on. Near or below the simulated amounts of Cl*, DFT's layers rebuild the face or react, so their saturation is unsure, and a real face may go on reacting.", "rev-vdW-DF2": 0.0, "r²SCAN+rVV10": 0.0, "optB88-vdW": 0.0, "RPBE": 0.0}], "agreement": {"margin": 25.0, "all methods but RPBE": {"on_each_member's_sign": {"agree": 0, "disagree": 0, "too_close_to_tell": 2}, "on_each_pair's_order": {"agree": 0, "disagree": 0, "too_close_to_tell": 1}}, "all methods": {"on_each_member's_sign": {"agree": 0, "disagree": 0, "too_close_to_tell": 2}, "on_each_pair's_order": {"agree": 0, "disagree": 0, "too_close_to_tell": 1}}, "r²SCAN+rVV10 against rev-vdW-DF2": {"on_each_member's_sign": {"agree": 0, "disagree": 0, "too_close_to_tell": 2}, "on_each_pair's_order": {"agree": 0, "disagree": 0, "too_close_to_tell": 1}, "mean_difference": 0.0, "mean_absolute_difference_as_percent_of_the_mean_size": null, "mean_absolute_difference_in_changes_between_members_as_percent_of_their_mean_size": null}, "optB88-vdW against rev-vdW-DF2": {"on_each_member's_sign": {"agree": 0, "disagree": 0, "too_close_to_tell": 2}, "on_each_pair's_order": {"agree": 0, "disagree": 0, "too_close_to_tell": 1}, "mean_difference": 0.0, "mean_absolute_difference_as_percent_of_the_mean_size": null, "mean_absolute_difference_in_changes_between_members_as_percent_of_their_mean_size": null}, "RPBE against rev-vdW-DF2": {"on_each_member's_sign": {"agree": 0, "disagree": 0, "too_close_to_tell": 2}, "on_each_pair's_order": {"agree": 0, "disagree": 0, "too_close_to_tell": 1}, "mean_difference": 0.0, "mean_absolute_difference_as_percent_of_the_mean_size": null, "mean_absolute_difference_in_changes_between_members_as_percent_of_their_mean_size": null}}}]}